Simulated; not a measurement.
{"formula": "Ta12O29(AsO4)", "space_group": "C2", "property": "magnetic ground state among collinear orders", "method": {"name": "r²SCAN", "program": "dft", "known_error": "On oxides and halides that come out as metals without a U in our tests, it told rightly whether a magnet has a net moment or is an antiferromagnet in 25 of 44, and gave moments to 32 of 38 that have no magnetic order. Its competing phases and elements may have used any of our builds. Put on one zero, their energies agreed within 0.13 meV per atom in nine of ten, but about one magnetic run in fifty ended in another state."}, "notes": ["The moments are spins alone, and a site's is that within a sphere whose radius is about 0.4 of its atom's shortest bond.", "A label such as O1 counts that element's sites, in the structure's order.", "The values with spin–orbit coupling rest on a further run, with no atom moved and the spins started along c. All the others leave it out.", "Without a U, r²SCAN can turn an insulating oxide or halide with moments into a metal.", "r²SCAN can give a metal moments that are too large, or that the real one lacks, and can choose the wrong order."], "caution": "Some of these results are doubtful; see the notes after them.", "values": {"magnetic_order": "ferromagnetic", "kind_of_order_is_decided_in_this_method": false, "net_moment_μB_per_formula_unit": 0.96, "magnetisation_T": 0.018, "site_moments_μB": {"O1": 0.31, "O7": 0.13, "O9": 0.03, "O15": 0.03}, "spin_polarisation_at_fermi_level_percent": -64, "whole_band_gap_of_the_insulating_spin_eV": 3.29, "with_spin_orbit": {"sizes_of_spin_moments_μB": {"O": {"from": 0.0, "to": 0.32}}, "net_spin_moment_μB_per_formula_unit": 0.95}, "without_it_on_the_same_k_points": {"sizes_of_spin_moments_μB": {"O": {"from": 0.0, "to": 0.32}}, "net_spin_moment_μB_per_formula_unit": 0.95}, "list_of_orders": [{"order": "parallel spins", "energy_meV_per_magnetic_atom": 0}, {"order": "spins opposed in none of the O1–O1 pairs at 11.27 Å and all at 14.93 Å", "energy_meV_per_magnetic_atom": 0.2}, {"order": "spins opposed in all of the O1–O1 pairs at 11.27 Å and none at 14.93 Å", "energy_meV_per_magnetic_atom": 1.7}, {"order": "no moments", "energy_meV_per_magnetic_atom": 92}]}, "structure": {"cell": {"a": 22.205, "b": 3.842, "c": 17.675, "beta": 123.46}, "sites": [["Ta", "4c", 0.0401, 0.0031, 0.2899], ["Ta", "4c", 0.0844, 0.0053, 0.6238], ["Ta", "4c", 0.1271, 0.0065, 0.9565], ["Ta", "4c", 0.1261, 0.5083, 0.2212], ["Ta", "4c", 0.2072, 1, 0.5346], ["Ta", "4c", 0.2504, 0.0114, 0.8685], ["As", "2a", 0, 0.2583, 0], ["O", "2b", 0, 0.0055, 0.5], ["O", "4c", 0.0228, 0.0044, 0.6733], ["O", "4c", 0.0324, 0.4927, 0.0953], ["O", "4c", 0.0464, 0.0038, 0.8424], ["O", "4c", 0.052, 0.5026, 0.2712], ["O", "4c", 0.0696, 0.0223, 0.0144], ["O", "4c", 0.083, 0.5052, 0.6216], ["O", "4c", 0.1061, 1.0013, 0.2293], ["O", "4c", 0.1251, 0.9995, 0.4074], ["O", "4c", 0.1487, 0.5136, 0.9916], ["O", "4c", 0.1491, 0.0034, 0.5784], ["O", "4c", 0.1722, 0.0073, 0.7505], ["O", "4c", 0.1815, 0.5126, 0.174], ["O", "4c", 0.194, 0.0189, 0.9199], ["O", "4c", 0.2044, 0.495, 0.3446], ["O", "4c", 0.223, 0.4991, 0.5211], ["O", "4c", 0.2251, 0.0127, 0.1014]], "relaxed_in": "r²SCAN", "starting_structure": "a guess, made by putting other elements into another crystal's structure, and relaxing or resizing it with learned potentials"}, "ground_state": {"method": "r²SCAN", "program": "dft", "energy_above_hull_meV_per_atom": 25}, "notes_on_the_results": {"notes": ["By their coarse meshes of k-points, the list's energies can be several meV off.", "The polarisation is averaged over about 0.1 eV, and is negative since it favours the minority spin.", "The magnetic order is undecided, since the lowest states are too close to rank with confidence. One of them has opposed spins and no net moment, and the values are for another.", "This is the lowest state found from 14 collinear starts. The list's distances and energies, per magnetic atom, are from rougher runs with fewer k-points, on the structure relaxed from parallel spins. With the full k-points, and relaxed only where that promised a gain, the best other state lies 0.3 meV per magnetic atom higher. The atoms that count as magnetic here are 3% of the O.", "The ground state's Fermi level lies about 0.4 eV below a gap of about 2.8 eV, with 1 hole between them for every 46 atoms. A functional without exact exchange, or a high symmetry, can spread out a carrier that the real crystal traps. It is a half-metal, with its gap in the majority spin. The polarisation's average reaches an edge of that gap, so the polarisation isn't a half-metal's 100% in the other spin, and the crystal may only be near one."]}}